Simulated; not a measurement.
{"formula": "NaGd2RuO6", "space_group": "P2_1/c", "property": "orbital make-up of the electronic states", "method": {"name": "r²SCAN, with Löwdin's projections of the states", "program": "our DFT code", "known_error": "In our tests on 61 crystals, our DFT code and VASP agreed within 0.05 eV on a centre and 1 point on a share nine times in ten, but another choice of orbitals often changes a share by 10 to 60% of itself, and typically moves a centre by 0.1 eV, or by 0.3 for an early metal's d and 0.7 for a metal's p."}, "notes": ["Our DFT code projects the states on free atoms' orbitals, made orthogonal by Löwdin's method, and our own script averages over energy, so counts and shares are approximate.", "A shell's centre is the mean energy of the middle 80% of its filled states, over all its element's atoms, and its marks are the means around their 10% and 90% points. Its count includes its share of the bonds, so a formally empty shell has one too.", "What a shell has below the lowest energy that is counted, as in the 2s bands of N, O and F, is left out, so its count can be short.", "r²SCAN puts Gd's filled 4f states about 3 eV too high, and its empty ones too low.", "Energies are from the valence-band top, and states are counted down to −12 eV. A shell may have gaps between its marks, so its centre is a mean and needn't be a level. Weight in a distant band can pull a mark far out, and the centre too.", "The shares of the highest filled and the lowest empty state are means over any states that are degenerate with them. Those within 0.3 eV can differ, since a flatter band nearby can outweigh that state.", "The rest of the states lies in shells that aren't named, such as most elements' outer s, or in no orbital, as between the atoms. Most metals' empty p shells aren't projected on, so their neighbours' counts and shares take in part of that weight.", "The d shell of Gd is wide enough to take in part of the neighbours' states, so its weight in the filled states can be too high.", "These states are calculated without spin–orbit coupling, which would split Gd 4f.", "The remaining notes are on the crystal's structure and ground state.", "r²SCAN can choose the wrong magnetic order, or give one to a crystal that really has none."], "caution": "The crystal's structure or ground state is in some doubt; see the notes after the results.", "values": {"filled_shells": {"Gd 5d": {"electrons_per_atom": 1.2, "centre_eV": -3.13, "lower_mark_eV": -5.2, "upper_mark_eV": -1.2}, "Gd 4f": {"electrons_per_atom": 7.1, "centre_eV": -3.0, "lower_mark_eV": -3.3, "upper_mark_eV": -2.4}, "Ru 4d": {"electrons_per_atom": 5.5, "centre_eV": -4.16, "lower_mark_eV": -5.7, "upper_mark_eV": -0.3}, "O 2p": {"electrons_per_atom": 4.9, "centre_eV": -2.59, "lower_mark_eV": -5.0, "upper_mark_eV": -0.9}}, "shares_within_0.3_eV_of_the_valence_band_top_percent": {"O 2p": 55, "Ru 4d": 38, "Gd 5d": 3, "Gd 4f": 1, "the rest": 3}, "shares_within_0.3_eV_of_the_conduction_band_bottom_percent": {"Ru 4d": 63, "O 2p": 29, "Gd 5d": 4, "Gd 4f": 1, "the rest": 3}, "shares_of_the_highest_filled_state_percent": {"O 2p": 57, "Ru 4d": 36, "Gd 5d": 3, "Gd 4f": 1, "the rest": 2}, "shares_of_the_lowest_empty_state_percent": {"Ru 4d": 65, "O 2p": 25, "Gd 5d": 4, "Gd 4f": 1, "the rest": 5}}, "structure": {"cell": {"a": 5.414, "b": 5.839, "c": 9.432, "beta": 123.83}, "sites": [["Na", "2a", 0, 0, 0], ["Gd", "4e", 0.2213, 0.0742, 0.745], ["Ru", "2d", 0.5, 0, 0.5], ["O", "4e", 0.1501, 0.1717, 0.4459], ["O", "4e", 0.2624, 0.7171, 0.4235], ["O", "4e", 0.402, 0.0588, 0.2703]], "relaxed_in": "r²SCAN", "starting_structure": "a guess, made by putting other elements into another crystal's structure, and relaxing or resizing it with learned potentials"}, "ground_state": {"method": "r²SCAN", "program": "our DFT code", "energy_above_hull_meV_per_atom": 0, "magnetic_order": "antiferromagnetic"}, "notes_on_the_results": {"notes": ["The remaining notes are on the crystal's structure and ground state.", "Without a U, the gap in r²SCAN of a compound with moments on an open d shell can be several times too narrow.", "The ground state leaves out spin–orbit coupling, which is strong on Ru, and can change or remove the moments, and with them the order and any gap."]}, "run_times": {"this_property": ["Our DFT code, r²SCAN single point with density of states (40 atoms, 45 k-points, 490-point k-mesh for the density of states, spin-polarised): 8.8 min on 16 vCPUs (AMD EPYC)."]}}